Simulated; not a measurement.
{"reaction": "MoOCl4 + SiH2Cl2 → MoH(O)Cl3 + SiHCl3", "what": "Exchange of ligands in the gas: Cl on Mo changes places with H on the Si of SiH2Cl2.", "about": "One reaction of two uncharged molecules in the gas. The first is a precursor for atomic layer or chemical vapour deposition, a fragment of one or the product of its earlier exchanges, and the other a co-reactant, etchant, by-product or radical that it may meet. Such reactions run where doses overlap, and are only analogues of those on a surface. The reaction was listed by rule, so the same pair may react faster in another way, and its molecules may never have been made. Each is taken as a monomer, though some, such as BH3 and many of Al's, dimerise. Formulas show which atoms are joined, and no multiple bonds.", "method": {"program": "PySCF 2.15.1, in Gaussian basis sets with density fitting. Elements beyond Kr have scalar-relativistic core potentials, and lighter ones no relativity.", "search": "The learned potential OrbMol-v2 searched each molecule's shapes, conformers and spins. It sought the path from random guesses with the bonds half made, and by drawing the free molecules together, and followed each saddle down on both sides. Isomers of one complex are taken to interconvert freely.", "structures": "The lowest few forms of each molecule and the lowest path's saddles were relaxed in ωB97X-D3(BJ), in def2-TZVP with def2-SVP on C and H. So were that path's intermediates, and the reactants' complex and the deepest one where the potential binds them by over 34 kJ/mol, in one whole spin. That functional also gave the harmonic vibrations (by finite differences), the dipoles, the Mayer bond orders and the Hirshfeld charges, whose free atoms are spherical, spin-restricted Hartree–Fock ones.", "energies": "Single points on those structures in def2-TZVPD, with no counterpoise correction. ωB97M-V is the main method, and each molecule has the spin that is lowest in it. Open shells are unrestricted, and so is a singlet saddle, pair's complex or molecule with a partly filled d shell, where ωB97X-D3(BJ) finds that lower. Those states were tested for stability only in that functional, from which the others start. The d⁰ molecules of Cr, Ru and Os were tested too, unless a doubt says otherwise, but are taken as open shells only where all four functionals prefer that by 8 kJ/mol or more, since exact exchange favours it. Other singlet molecules are restricted and untested. r²SCAN has no exact exchange, and usually puts barriers too low. Spin–orbit coupling is left out, but for the levels of free O, OH and halogen atoms, which are from separate first-order PBE0 runs in our DFT code.", "CCSD(T)": "On restricted Hartree–Fock orbitals with a frozen core, in def2-TZVPP, plus MP2's change on going to def2-QZVPP. It isn't extrapolated to a complete basis. Transition metals' outer s and p shells, and the d shells of Ga to Br and In to I, are correlated in these valence bases with no counterpoise correction, which overbinds their saddles and complexes (by up to 26 kJ/mol, or 39%, in a few tests in MP2).", "thermal_terms": "Ideal gases at 1 bar, of rigid rotors with unscaled harmonic vibrations, each in one conformer. The entropy of modes under about 100 cm⁻¹ is damped by Grimme's formula. All the methods share these terms.", "rates": "Transition-state theory from the free reactants over each saddle, with Eckart's tunnelling. That is in series with their meeting, as hard spheres 5 Å across, and with the products' parting, by detailed balance with such a meeting (or for a single product, with its falling apart at kT/h). They're forward rates, in the limit of high pressure, with any complex in a steady state. An error of 10 kJ/mol changes one eightfold at 300 °C. The shared entropies' error can be tenfold too, and isn't in the spread."}, "known_errors": ["Against measurements on small molecules, ωB97M-V missed three of our five marks. Its reaction enthalpies are off by 7 kJ/mol on average (8%) in 27 cases with no transition metal, which passed, and by 20 (24%) in 14 with one, which missed. Its 16 rates of abstraction are off threefold on average, which passed. Its 12 other rates are off twentyfold, and their changes between like cases by 106%, which missed. The worst are its only two of transition metals: Ti(NMe2)4 with NH3 is ten million times too slow, for no known reason, and Fe(CO)4 with H2, which changes spin, 20,000 times too fast. Its 20 activation energies are off by 7 kJ/mol (42%), which missed. In that order CCSD(T), which lacks that Ti case, is off by 6%, 16%, elevenfold, eightfold and 21%. Four more cases have no calculated rate. Nearly all the rates are of silanes and germanes, and none is of Mo, W, Ru, Rh or Ir, nor of an exchange between centres, a silylation, an addition to an oxo or a transfer of O.", "In 47 random cases with a rate, most of them small, a separate search from other random starts gave one over ten times higher in 1 (2%), by 300,000 times, and over ten times lower in 2.", "DFT refines only the potential's lowest saddle for a stage, unless that fails. "], "molecules": {"MoOCl4": {"spin": "singlet", "reacting_bonds": ["Mo–Cl 2.27 Å, order 1.09"], "charges_e": ["Mo +0.82"], "dipole_D": 0.01, "symmetry_number": 4}, "SiH2Cl2": {"spin": "singlet", "reacting_bonds": ["Si–H 1.47 Å, order 0.94"], "charges_e": ["Si +0.35"], "dipole_D": 1.23, "symmetry_number": 2}, "MoH(O)Cl3": {"spin": "singlet", "reacting_bonds": ["Mo–H 1.66 Å, order 0.90"], "charges_e": ["Mo +0.76"], "dipole_D": 0.32, "symmetry_number": 1}, "SiHCl3": {"spin": "singlet", "reacting_bonds": ["Si–Cl 2.03 Å, order 1.22"], "charges_e": ["Si +0.35"], "dipole_D": 0.83, "symmetry_number": 3}}, "reaction_enthalpy_at_298_K_kJ_mol": {"ωB97M-V": -54.8, "PW6B95-D3(BJ)": -38.1, "PBE0-D3(BJ)": -40.9, "r²SCAN-D4": -28.1, "CCSD(T)": -43.8, "range": "26.7 kJ/mol, 65% of their mean size", "signs": "agree"}, "of_which_zero_point_kJ_mol": 0.8, "reaction_entropy_at_298_K_J_mol_K": 12.7, "ωB97M-V_reaction_free_energy_at_1_bar_kJ_mol": {"100 °C": -59.6, "200 °C": -61.1, "300 °C": -62.5, "400 °C": -64.0}, "paths": [{"whole_spin": "singlet", "tries": 216, "path": "The lowest found. A lower one may exist.", "stages": [{"saddle_between": "the reactants' complex and the products' complex, by descents in DFT", "imaginary_mode_cm-1": "92i", "enthalpy_over_the_free_reactants_at_298_K_kJ_mol": {"ωB97M-V": 68.1, "PW6B95-D3(BJ)": 59.1, "PBE0-D3(BJ)": 60.2, "r²SCAN-D4": 70.1, "CCSD(T)": 66.2, "range": "11.0 kJ/mol, 17% of their mean size", "signs": "agree"}, "of_which_zero_point_kJ_mol": 4.6, "entropy_at_298_K_J_mol_K": -175.4, "parting": ["Mo–Cl 2.54 Å, order 0.62", "Si–H 1.58 Å, order 0.50"], "forming": ["Mo–H 1.83 Å, order 0.40", "Si–Cl 2.46 Å, order 0.50"], "other_bonds_between_the_two": ["Mo–Si 3.05 Å, order 0.23"], "charge_on_the_first_reactants_atoms_e": 0.08, "structure_Å": "Mo 0.00 0.00 0.00; Cl -1.91 0.55 -1.07; Cl 1.43 1.46 -0.87; Cl 0.30 -1.53 -2.01; Cl 1.46 -1.48 0.96; O -0.44 0.65 1.44; Cl -1.57 -3.55 1.50; Si -0.90 -2.89 -0.35; H -1.10 -1.44 0.26; H 0.22 -3.79 -0.57; Cl -2.51 -3.08 -1.57"}]}], "rates": {"°C": [100, 200, 300, 400], "log10_rate_constant_cm3_per_molecule_and_s": {"ωB97M-V": [-25.2, -23.1, -21.7, -20.7], "PW6B95-D3(BJ)": [-23.9, -22.1, -20.9, -20.0], "PBE0-D3(BJ)": [-24.1, -22.2, -21.0, -20.1], "r²SCAN-D4": [-25.5, -23.3, -21.8, -20.8], "CCSD(T)": [-24.9, -22.9, -21.5, -20.5], "range": [1.6, 1.2, 0.9, 0.8]}, "ωB97M-V_log10_chance_per_collision": [-15.6, -13.5, -12.2, -11.2], "ωB97M-V_limited_at_300_°C_by": "a saddle", "ωB97M-V_tunnelling_factor_at_the_highest_saddle": [1.0, 1.0, 1.0, 1.0]}, "run_times": ["search over shapes, conformers and spins, with the learned potential OrbMol-v2, 4 runs (5 to 6 atoms): 13 to 31 s each on 4 vCPUs (AMD EPYC, Intel Xeon).", "ωB97X-D3(BJ) relaxations and vibrations, and single points in four functionals, in PySCF, 3 runs (5 to 6 atoms): 83 to 326 s each on 8 vCPUs (AMD EPYC, Intel Xeon).", "ωB97X-D3(BJ) relaxations and vibrations, and single points in four functionals, in PySCF (5 atoms): 66 s on 4 vCPUs (AMD EPYC).", "search for a reaction's path, with the learned potential OrbMol-v2, 2 runs (11 atoms): 261 to 823 s each on 16 vCPUs (AMD EPYC).", "ωB97X-D3(BJ) saddle search and vibrations, and single points in four functionals, in PySCF (11 atoms): 3,805 s on 16 vCPUs (AMD EPYC).", "CCSD(T) in a triple-zeta basis, and MP2 in that and a quadruple-zeta one, in PySCF (11 atoms): 4,986 s on 32 vCPUs (AMD EPYC).", "CCSD(T) in a triple-zeta basis, and MP2 in that and a quadruple-zeta one, in PySCF, 2 runs (6 atoms): 295 to 504 s each on 8 vCPUs (AMD EPYC).", "CCSD(T) in a triple-zeta basis, and MP2 in that and a quadruple-zeta one, in PySCF, 2 runs (5 atoms): 63 to 143 s each on 4 vCPUs (AMD EPYC)."]}